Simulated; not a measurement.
{"property": "energy of slip along a plane", "host": "ZrSi2", "host_structure": "C49", "slip": "slip by [1 0 -1] on (0 1 0)", "series": ["The slip by [1 0 -1] on (0 1 0) in C49 crystals", "Slip in C49 ZrSi2"], "definition": "It's the generalised stacking-fault energy: the excess over the perfect crystal, for each unit of area, as the crystal above a plane slips on that below. Its highest value is the unstable fault energy, and isn't a dislocation's Peierls barrier. On the straight path the atoms and the cell relax only along the normal. Its second half mirrors its first. No atom relaxes along the vector, and the plane keeps its smallest cell, so a lower route may exist. This slip was chosen for its wide gap and short vector, and needn't be one that the crystal uses. Where the plane has unlike gaps between its layers of atoms, the curve is for one of them, which the structure shows.", "method": "r²SCAN, with plane waves and PAW, in a leaning periodic cell of 18 atoms with no vacuum, and one slip plane in its 22 Å. The learned potential PET-MAD mapped 187 shifts, up to 1.8 Å to either side of the straight path, in each of 3 gaps between atomic planes, and chose the gap. It found no route over 4% lower, and r²SCAN's top fell by under 2% when it was shaken and freed sideways. The plane waves faded out smoothly about a cutoff of 300 eV, with Gaussian smearing of 0.2 eV, and energies are taken to zero width. It was relaxed on 9×9×1 k-points, and its energy is on 15×15×2. The DFT code's search for lower electronic states ran on each final structure, and included magnetic ones. PBEsol, RPBE and LDA repeated the highest points as single points on r²SCAN's structures, at 300, 300 and 300 eV. The structures were scaled by 0.993 for PBEsol, 1.007 for RPBE and 0.987 for LDA, which brings the pure host to that functional's own volume. There is no spin–orbit coupling, and no vibration or temperature. Neighbours are listed out to 3.17 Å, or to 1.22 times the nearest one's distance if that is more.", "known_errors": "The energy of slip hasn't been checked against measurements. Cells half as long again moved six curves' tops by 0.3% on average. A search on a wider grid, with about four times the points, found no lower unbroken path for any of 20 curves drawn at random.", "geometry_r2SCAN": {"vector_in_the_printed_cells_ang": [3.666, -3.688, 0.0], "its_length_ang": 5.2, "gap_between_the_atomic_planes_ang": 1.537}, "straight_path": {"highest_energy_mJ_per_m2": {"r2SCAN": 1709, "PBEsol": 1715, "RPBE": 1511, "LDA": 1756}, "agreement": "The methods agree on the sign. They span 245, or 15% of their mean size.", "its_share_of_the_vector": 0.25, "steepest_slope_r2SCAN_GPa": 20.51, "curve_r2SCAN": {"share_of_the_vector": [0.062, 0.125, 0.188, 0.25, 0.312, 0.375, 0.438, 0.5], "energy_mJ_per_m2": [284, 910, 1495, 1709, 1506, 920, 295, 19.0], "restoring_stress_GPa": [15.99, 20.23, 13.4, 0.23, -13.31, -20.22, -15.83, 0.0], "expansion_along_the_normal_ang": [0.05, 0.15, 0.31, 0.46, 0.31, 0.15, 0.06, 0.02], "shortest_distance_across_the_plane_ang": ["Si–Si 2.28", "Si–Si 2.27", "Si–Si 2.30", "Si–Si 2.33", "Si–Si 2.30", "Si–Si 2.27", "Si–Si 2.28", "Si–Si 2.40"]}, "at_the_highest_point_r2SCAN": {"on_the_coarser_mesh_mJ_per_m2": 1707, "nearest_inequivalent_atoms": [{"element": "Si", "height_ang": -3.92, "neighbours_ang": "4 Si at 2.600, 2 Zr at 2.817, 2 Zr at 2.848", "bader_charge_e": -0.55}, {"element": "Zr", "height_ang": -1.79, "neighbours_ang": "4 Si at 2.726, 4 Si at 2.817, 1 Si at 3.044", "bader_charge_e": 1.45}, {"element": "Si", "height_ang": -0.97, "neighbours_ang": "1 Si at 2.329, 4 Zr at 2.726, 1 Zr at 3.044", "bader_charge_e": -0.9}], "cell_ang": [[3.666, 0.0, 0.0], [0.0, 3.688, 0.0], [0.916, 0.922, 22.761]], "atoms_ang": ["Si 0.916 3.688 0.513", "Zr 2.749 1.844 1.287", "Si 2.749 3.688 3.456", "Si 0.916 1.844 3.468", "Zr 0.916 3.688 5.597", "Si 2.749 1.844 6.417", "Si 1.833 0.922 8.349", "Zr 3.666 2.766 9.169", "Si 3.666 0.922 11.298", "Si 1.833 2.766 11.310", "Zr 1.833 0.922 13.478", "Si 3.666 2.766 14.253", "Si 1.833 2.766 15.798", "Zr 3.666 0.922 16.618", "Si 3.666 2.766 18.760", "Si 1.833 0.922 18.767", "Zr 1.833 2.766 20.909", "Si 3.666 0.922 21.730"]}}, "perfect_crystal_r2SCAN": {"space_group": "Cmcm (63)", "unstrained_cell_to_which_the_indices_refer": {"a_ang": 3.688, "b_ang": 14.868, "c_ang": 3.666, "alpha": 90.0, "beta": 90.0, "gamma": 90.0}, "bulk_modulus_at_fixed_shape_and_sites_GPa": 136, "atoms": [{"element": "Si", "neighbours_ang": "2 Si at 2.392, 4 Zr at 2.722, 2 Zr at 2.981", "bader_charge_e": -0.87}, {"element": "Zr", "neighbours_ang": "4 Si at 2.722, 4 Si at 2.823, 2 Si at 2.981", "bader_charge_e": 1.43}, {"element": "Si", "neighbours_ang": "4 Si at 2.600, 4 Zr at 2.823", "bader_charge_e": -0.56}]}, "run_times": ["r²SCAN relaxation of the perfect crystal, in the DFT code (6 atoms): 72 s on 8 vCPUs (AMD EPYC).", "a search of paths of slip on the learned potential PET-MAD (12 atoms): 54 s on 16 vCPUs (Intel Xeon).", "r²SCAN single points of the perfect crystal, in the DFT code (18 atoms): 57 s on 8 vCPUs (AMD EPYC).", "r²SCAN relaxations and single points along a slip, in the DFT code, 2 runs (18 atoms): 78 to 410 s each on 16 vCPUs (AMD EPYC).", "PBEsol search for the perfect crystal's volume, in the DFT code (6 atoms): 22 s on 8 vCPUs (AMD EPYC).", "PBEsol single points on r²SCAN's structures, in the DFT code (18 atoms): 36 s on 16 vCPUs (AMD EPYC).", "RPBE search for the perfect crystal's volume, in the DFT code (6 atoms): 22 s on 8 vCPUs (AMD EPYC).", "RPBE single points on r²SCAN's structures, in the DFT code (18 atoms): 45 s on 16 vCPUs (AMD EPYC).", "LDA search for the perfect crystal's volume, in the DFT code (6 atoms): 21 s on 8 vCPUs (AMD EPYC).", "LDA single points on r²SCAN's structures, in the DFT code (18 atoms): 31 s on 16 vCPUs (AMD EPYC)."]}